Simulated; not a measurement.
{"material": "4H SiC(10-10) on Pmn2₁ Cu₃AsS₄(110)", "family": "junctions of semiconductors and insulators", "design": {"substrate": "Cu3AsS4", "film": "SiC 4H", "fit": 1}, "method": "One abrupt interface between two stoichiometric slabs in vacuum, at 0 K, with the film strained to the substrate. Indices are on the axes of each space group's standard setting. Each crystal was relaxed beforehand in r²SCAN+rVV10 in VASP. The learned potential PET-MAD ranked its faces and endings, and with D3 chose the arrangement, and but for magnetic metals and some other magnets set the film's thinning and inner displacements and each slab's far face, which DFT holds as they are. r²SCAN+rVV10 in our DFT code (PAW, 480 eV, dipole correction) relaxed up to 6 Å on each side of the interface, and the same atoms of each slab alone, for up to three pairs of endings. The values are those of the pair with the highest work of separation less the cost of its two cuts, which is the potential's less what the bare slabs gain in DFT. Band edges are those of the unstrained bulk crystals in HSE06, plus any spin–orbit shift from r²SCAN in VASP, lined up by the atoms' potentials in each slab's middle, and followed to the interface along any field there.", "check_against_measurements": {"summary": "The valence offsets were compared with published measurements on 103 pairs, whatever face was measured, and the conduction offsets on 40, many of them derived from measured gaps. They were 0.91 and 0.93 eV off (root mean square). Half of the valence offsets were within 0.38 eV, but 19 missed by over 1 eV, and the worst by 3.9 eV. Sorted afterwards, those with a face that is said to be made neutral by a partly filled plane, or with a warning of a field, did no better than predicting no change, and those with a gap of over 6 eV were about 1.2 eV off. The work and the dipole are unchecked. About a fifth of the library was added after this comparison: most of its magnets, ordered alloys and semimetals, every crystal of over 24 atoms, and those with Pr, Nd or a noble gas.", "properties": {"valence offset": {"bar": "missed, with a mean error in a change of 0.92 eV, against a bar of 0.35 and 1.76 for predicting no change", "least_change_taken_as_resolved": "0.95 eV"}, "conduction offset": {"bar": "missed, with a mean error in a change of 0.70 eV, against a bar of 0.35 and 1.42 for predicting no change", "least_change_taken_as_resolved": "0.95 eV"}}}, "warnings": ["Nothing tests how far the two crystals would react in time, or whether this interface could be grown. Other faces, endings or oxygen contents can give very different values."], "caution": "Some of these results are doubtful; see the notes after them.", "substrate": {"formula": "Cu3AsS4", "space_group": "Pmn2_1", "lattice_lengths_A": [7.335, 6.383, 6.107], "face": "(110)", "cells_in_the_ending": 1, "outer_planes_before_relaxing": "CuS, CuS at 0.4 Å, CuS at 1.2 Å, AsS at 1.6 Å", "on_the_relaxed_bare_face": "each element's outermost atom lies at a depth of 0.0 Å for S, 0.7 Å for Cu and 1.6 Å for As", "hse06_gap_eV": 0.97, "r2scan_rvv10_gap_without_spin_orbit_coupling_eV": 0.2, "spin_orbit_coupling_included": true, "bare_ionisation_energy_eV": 5.48, "bare_electron_affinity_eV": 4.51}, "film": {"formula": "SiC", "space_group": "P6_3mc (4H)", "lattice_lengths_A": [3.074, 3.074, 10.063], "face": "(10-10)", "cells_in_the_ending": 1, "outer_planes_before_relaxing": "SiC, Si₂C₂ at 0.9 Å, SiC at 1.8 Å, SiC at 2.7 Å", "on_the_relaxed_bare_face": "each element's outermost atom lies at a depth of 0.0 Å for C and 0.1 Å for Si", "note": "The lattice lengths are the unstrained crystal's, and the bare levels the strained film's.", "hse06_gap_eV": 3.14, "r2scan_rvv10_gap_without_spin_orbit_coupling_eV": 2.57, "spin_orbit_coupling_included": false, "bare_ionisation_energy_eV": 6.16, "bare_electron_affinity_eV": 3.01}, "fit": "2 cells of SiC(10-10) on 1 of Cu₃AsS₄(110), with [1-210] along [001], in 59.4 Å² and 192 atoms; the film is strained by −0.7% and −3.4% in the plane and +0.7% along its normal", "values": {"valence_offset_eV": -0.66, "conduction_offset_eV": 1.51, "work_of_separation_J_per_m2": 2.07, "shortest_distance_across_A": 1.84, "interface_dipole_eV": 0.01, "alignment": "straddling (type I), with the lower conduction edge in Cu₃AsS₄ and the higher valence edge in Cu₃AsS₄"}, "standard_errors": {}, "definitions": {"valence_offset_eV": "The film's valence edge less the substrate's.", "conduction_offset_eV": "The film's conduction edge less the substrate's.", "work_of_separation_J_per_m2": "The energy to part the interface into two relaxed slabs, with the film still strained.", "shortest_distance_across_A": "The shortest distance between an atom of the substrate and one of the film.", "interface_dipole_eV": "How far joining raises the film's levels against the substrate's, from where a common vacuum level puts them."}, "search": ["the learned potential PET-MAD, with D3's dispersion, relaxed 32 placings, and has a work of separation of 2.31 J/m² for this one", "Cu₃AsS₄ ends, before relaxing and in one cell of its face, in CuS, CuS at 0.4 Å, CuS at 1.2 Å, AsS at 1.6 Å", "SiC ends, before relaxing and in one cell of its face, in SiC, Si₂C₂ at 0.9 Å, SiC at 1.8 Å, SiC at 2.7 Å"], "other_endings": [], "bonding": "shortest distance across 1.84 Å (C–S, the film's atom first); contacts within 1.17 times their covalent radii and 0.7 Å of both atoms' shortest: C–S 1.7 per nm² at 1.84 Å, C–As 1.7 per nm² at 2.03 Å, C–Cu 3.4 per nm² at 2.06–2.08 Å, Si–S 5.1 per nm² at 2.11–2.32 Å, Si–Cu 1.7 per nm² at 2.31 Å", "structure": {"cell_A": [[6.107, 0.0, 0.0], [0.0, 9.723, 0.0], [0.0, 0.0, 56.0]], "symbols": "Cu S S Cu Cu S As S S As S Cu Cu S S Cu Cu S S Cu Cu S As S S As S Cu Cu S S Cu Cu S S Cu Cu S As S S As S Cu Cu S S Cu Cu S S Cu Cu S As S S As S Cu Cu S S Cu Cu S S Cu Cu S As S S As S Cu Cu S S Cu Si C Si Si C C Si C Si C Si Si C C Si C Si C Si Si C C Si C Si C Si Si C C Si C Si C Si Si C C Si C Si C Si Si C C Si C Si C Si Si C C Si C Si C Si Si C C Si C Si C Si Si C C Si C Si C Si Si C C Si C Si C Si Si C C Si C Si C Si Si C C Si C Si C Si Si C C Si C Si C Si Si C C Si C", "substrate_atoms": 80, "positions_from_the_learned_potential_A": [[5.86, 2.41, 7.54], [3.78, 2.03, 6.88], [0.77, 4.37, 7.36], [2.85, 3.8, 7.84], [5.82, 8.49, 8.73], [3.76, 8.4, 8.02], [3.04, 0.7, 8.48], [0.78, 0.65, 8.39], [3.89, 5.04, 9.32], [0.02, 4.95, 9.35], [0.86, 6.98, 9.8], [3.12, 7.12, 9.76], [6.07, 1.44, 10.38], [3.8, 1.43, 10.5], [0.76, 3.53, 10.9], [3.04, 3.56, 10.86], [6.1, 7.72, 11.78], [3.85, 7.72, 11.79], [0.75, 0.12, 12.1], [3.01, 0.06, 12.14], [6.06, 4.27, 12.89], [3.81, 4.24, 12.95], [3.06, 6.32, 13.34], [0.82, 6.31, 13.36], [3.87, 0.81, 14.09], [0.0, 0.79, 14.11], [0.75, 2.87, 14.51], [3.01, 2.85, 14.56], [6.06, 7.05, 15.32], [3.81, 7.0, 15.35], [0.78, 9.14, 15.69], [3.05, 9.14, 15.69], [6.1, 3.51, 16.58], [3.83, 3.51, 16.58], [0.75, 5.65, 16.92], [3.01, 5.6, 16.95], [6.06, 0.08, 17.71], [3.81, 0.05, 17.76], [3.06, 2.13, 18.16], [0.82, 2.12, 18.18], [3.87, 6.34, 18.91], [0.0, 6.33, 18.93], [0.75, 8.41, 19.32], [3.01, 8.38, 19.38], [6.06, 2.86, 20.13], [3.81, 2.81, 20.17], [0.78, 4.95, 20.5], [3.05, 4.95, 20.51], [6.1, 9.04, 21.39], [3.83, 9.04, 21.4], [0.75, 1.46, 21.73], [3.01, 1.41, 21.77], [6.06, 5.61, 22.52], [3.81, 5.59, 22.58], [3.06, 7.67, 22.97], [0.82, 7.65, 22.99], [3.87, 2.15, 23.72], [0.0, 2.14, 23.74], [0.75, 4.22, 24.14], [3.01, 4.19, 24.19], [0.06, 8.32, 25.02], [3.9, 8.35, 24.96], [0.76, 0.75, 25.34], [3.05, 0.71, 25.33], [6.09, 5.2, 26.12], [3.85, 4.79, 26.18], [0.96, 7.11, 26.64], [3.17, 6.9, 26.57], [5.83, 1.59, 27.17], [3.62, 1.23, 27.5], [2.99, 3.48, 27.88], [0.77, 3.58, 27.48], [4.23, 7.51, 28.69], [0.28, 8.07, 29.4], [0.55, 0.65, 29.09], [3.37, 9.52, 29.41], [0.37, 4.72, 29.32], [4.75, 3.66, 30.16], [1.92, 5.23, 30.78], [4.34, 5.92, 30.3], [0.2, 5.71, 49.01], [0.2, 4.0, 49.12], [1.73, 3.23, 48.5], [1.73, 8.42, 48.16], [1.73, 1.44, 48.23], [1.73, 6.57, 48.46], [0.2, 0.99, 47.39], [0.2, 8.84, 47.29], [4.78, 5.76, 46.51], [4.78, 3.94, 46.55], [0.2, 3.38, 45.64], [0.2, 8.24, 45.54], [0.2, 1.53, 45.56], [0.2, 6.39, 45.63], [1.73, 0.96, 44.7], [1.73, 8.82, 44.67], [0.2, 5.8, 43.82], [0.2, 3.95, 43.82], [1.73, 3.37, 42.92], [1.73, 8.23, 42.91], [1.73, 1.52, 42.92], [1.73, 6.39, 42.92], [0.2, 0.94, 42.02], [0.2, 8.81, 42.01], [4.78, 5.8, 41.14], [4.78, 3.95, 41.14], [0.2, 3.37, 40.24], [0.2, 8.23, 40.23], [0.2, 1.52, 40.24], [0.2, 6.39, 40.24], [1.73, 0.94, 39.34], [1.73, 8.81, 39.33], [0.2, 5.8, 38.46], [0.2, 3.95, 38.46], [1.73, 3.37, 37.56], [1.73, 8.23, 37.55], [1.73, 1.52, 37.55], [1.73, 6.39, 37.56], [0.2, 0.94, 36.65], [0.2, 8.81, 36.65], [4.78, 5.8, 35.79], [4.79, 3.94, 35.79], [0.21, 3.37, 34.9], [0.2, 8.23, 34.86], [0.21, 1.52, 34.86], [0.2, 6.39, 34.89], [1.73, 0.94, 33.93], [1.72, 8.8, 33.92], [0.13, 5.81, 33.11], [0.21, 3.97, 33.13], [4.81, 3.37, 32.23], [4.73, 8.16, 32.17], [4.83, 1.52, 32.18], [4.75, 6.36, 32.23], [0.21, 0.85, 31.24], [0.16, 8.73, 31.35], [3.26, 5.71, 49.01], [3.26, 4.0, 49.12], [4.78, 3.23, 48.5], [4.78, 8.42, 48.16], [4.78, 1.44, 48.23], [4.78, 6.57, 48.46], [3.26, 0.99, 47.39], [3.26, 8.84, 47.29], [1.73, 5.76, 46.51], [1.73, 3.94, 46.55], [3.26, 3.38, 45.64], [3.26, 8.24, 45.54], [3.26, 1.53, 45.56], [3.26, 6.39, 45.63], [4.78, 0.96, 44.7], [4.78, 8.82, 44.67], [3.26, 5.8, 43.82], [3.26, 3.95, 43.82], [4.78, 3.37, 42.92], [4.78, 8.23, 42.91], [4.78, 1.52, 42.92], [4.78, 6.39, 42.92], [3.26, 0.94, 42.02], [3.26, 8.81, 42.01], [1.73, 5.8, 41.14], [1.73, 3.95, 41.14], [3.26, 3.37, 40.24], [3.26, 8.23, 40.23], [3.26, 1.52, 40.24], [3.26, 6.39, 40.24], [4.78, 0.94, 39.34], [4.78, 8.81, 39.33], [3.26, 5.8, 38.46], [3.26, 3.95, 38.46], [4.78, 3.37, 37.56], [4.78, 8.23, 37.55], [4.78, 1.52, 37.55], [4.78, 6.39, 37.56], [3.26, 0.94, 36.65], [3.26, 8.81, 36.65], [1.72, 5.8, 35.79], [1.73, 3.94, 35.79], [3.27, 3.36, 34.91], [3.25, 8.24, 34.87], [3.26, 1.52, 34.85], [3.25, 6.39, 34.92], [4.8, 0.9, 33.97], [4.78, 8.8, 33.97], [3.3, 5.8, 33.16], [3.29, 3.94, 33.15], [1.75, 3.5, 32.26], [1.73, 8.17, 32.12], [1.71, 1.65, 32.05], [1.72, 6.31, 32.26], [3.28, 0.91, 31.42], [3.23, 8.86, 31.33]], "relaxed_positions_A": [[5.86, 2.41, 7.54], [3.78, 2.03, 6.88], [0.77, 4.37, 7.36], [2.85, 3.8, 7.84], [5.82, 8.49, 8.73], [3.76, 8.4, 8.02], [3.04, 0.7, 8.48], [0.78, 0.65, 8.39], [3.89, 5.04, 9.32], [0.02, 4.95, 9.35], [0.86, 6.98, 9.8], [3.12, 7.12, 9.76], [6.07, 1.44, 10.38], [3.8, 1.43, 10.5], [0.76, 3.53, 10.9], [3.04, 3.56, 10.86], [6.1, 7.72, 11.78], [3.85, 7.72, 11.79], [0.75, 0.12, 12.1], [3.01, 0.06, 12.14], [6.06, 4.27, 12.89], [3.81, 4.24, 12.95], [3.06, 6.32, 13.34], [0.82, 6.31, 13.36], [3.87, 0.81, 14.09], [0.0, 0.79, 14.11], [0.75, 2.87, 14.51], [3.01, 2.85, 14.56], [6.06, 7.05, 15.32], [3.81, 7.0, 15.35], [0.78, 9.14, 15.69], [3.05, 9.14, 15.69], [6.1, 3.51, 16.58], [3.83, 3.51, 16.58], [0.75, 5.65, 16.92], [3.01, 5.6, 16.95], [6.06, 0.08, 17.71], [3.81, 0.05, 17.76], [3.06, 2.13, 18.16], [0.82, 2.12, 18.18], [3.87, 6.34, 18.91], [0.0, 6.33, 18.93], [0.75, 8.41, 19.32], [3.01, 8.38, 19.38], [6.06, 2.86, 20.13], [3.81, 2.81, 20.17], [0.78, 4.95, 20.5], [3.05, 4.95, 20.51], [6.1, 9.04, 21.39], [3.83, 9.04, 21.4], [0.75, 1.46, 21.73], [3.01, 1.41, 21.77], [6.06, 5.61, 22.52], [3.81, 5.59, 22.58], [3.06, 7.67, 22.97], [0.82, 7.65, 22.99], [3.87, 2.15, 23.72], [0.0, 2.14, 23.74], [0.75, 4.22, 24.14], [3.01, 4.19, 24.19], [0.01, 8.33, 24.99], [3.87, 8.36, 24.99], [0.75, 0.75, 25.34], [3.03, 0.74, 25.35], [6.1, 5.17, 26.07], [3.84, 4.84, 26.17], [0.9, 7.11, 26.59], [3.11, 6.94, 26.65], [5.87, 1.59, 27.2], [3.66, 1.28, 27.48], [3.0, 3.52, 27.87], [0.78, 3.59, 27.48], [4.2, 7.52, 28.69], [0.28, 8.06, 29.42], [0.6, 0.63, 29.07], [3.3, 9.52, 29.39], [0.37, 4.74, 29.33], [4.77, 3.62, 30.16], [1.93, 5.24, 30.77], [4.32, 5.9, 30.28], [0.21, 5.69, 49.03], [0.21, 3.98, 49.14], [1.74, 3.21, 48.52], [1.73, 8.4, 48.18], [1.73, 1.42, 48.25], [1.74, 6.55, 48.48], [0.21, 0.97, 47.41], [0.21, 8.83, 47.3], [4.79, 5.75, 46.53], [4.79, 3.92, 46.57], [0.21, 3.36, 45.66], [0.21, 8.22, 45.56], [0.21, 1.52, 45.58], [0.21, 6.38, 45.65], [1.74, 0.95, 44.71], [1.73, 8.8, 44.69], [0.21, 5.78, 43.84], [0.21, 3.93, 43.84], [1.74, 3.36, 42.94], [1.73, 8.22, 42.93], [1.74, 1.51, 42.94], [1.74, 6.37, 42.94], [0.21, 0.92, 42.04], [0.21, 8.79, 42.03], [4.79, 5.78, 41.16], [4.79, 3.93, 41.16], [0.21, 3.36, 40.26], [0.21, 8.22, 40.25], [0.21, 1.51, 40.25], [0.21, 6.37, 40.26], [1.74, 0.92, 39.35], [1.74, 8.79, 39.35], [0.21, 5.78, 38.48], [0.21, 3.93, 38.48], [1.74, 3.36, 37.58], [1.73, 8.22, 37.57], [1.74, 1.51, 37.57], [1.74, 6.37, 37.57], [0.21, 0.92, 36.67], [0.21, 8.79, 36.67], [4.79, 5.79, 35.81], [4.8, 3.93, 35.81], [0.21, 3.36, 34.91], [0.2, 8.21, 34.88], [0.22, 1.51, 34.88], [0.21, 6.37, 34.91], [1.73, 0.93, 33.95], [1.73, 8.78, 33.94], [0.14, 5.8, 33.12], [0.21, 3.95, 33.14], [4.82, 3.35, 32.25], [4.75, 8.15, 32.19], [4.84, 1.51, 32.2], [4.75, 6.35, 32.24], [0.21, 0.85, 31.25], [0.17, 8.73, 31.34], [3.26, 5.69, 49.03], [3.26, 3.98, 49.14], [4.79, 3.21, 48.52], [4.79, 8.4, 48.18], [4.79, 1.42, 48.25], [4.79, 6.55, 48.48], [3.26, 0.97, 47.41], [3.26, 8.83, 47.3], [1.74, 5.75, 46.53], [1.74, 3.92, 46.57], [3.26, 3.36, 45.66], [3.26, 8.22, 45.56], [3.26, 1.52, 45.58], [3.26, 6.38, 45.65], [4.79, 0.95, 44.71], [4.79, 8.8, 44.69], [3.26, 5.78, 43.84], [3.26, 3.93, 43.84], [4.79, 3.36, 42.94], [4.79, 8.22, 42.93], [4.79, 1.51, 42.94], [4.79, 6.37, 42.94], [3.26, 0.92, 42.04], [3.26, 8.79, 42.03], [1.74, 5.78, 41.16], [1.74, 3.93, 41.16], [3.26, 3.36, 40.26], [3.26, 8.22, 40.25], [3.26, 1.51, 40.25], [3.26, 6.37, 40.26], [4.79, 0.92, 39.35], [4.79, 8.79, 39.35], [3.26, 5.78, 38.48], [3.26, 3.93, 38.48], [4.79, 3.36, 37.58], [4.79, 8.22, 37.57], [4.79, 1.51, 37.57], [4.79, 6.37, 37.57], [3.26, 0.92, 36.67], [3.26, 8.79, 36.67], [1.73, 5.78, 35.8], [1.74, 3.93, 35.8], [3.27, 3.35, 34.92], [3.26, 8.22, 34.88], [3.26, 1.5, 34.87], [3.25, 6.38, 34.93], [4.8, 0.89, 33.99], [4.78, 8.79, 33.99], [3.31, 5.78, 33.17], [3.3, 3.93, 33.16], [1.76, 3.48, 32.27], [1.73, 8.15, 32.13], [1.72, 1.63, 32.07], [1.73, 6.29, 32.27], [3.29, 0.91, 31.42], [3.24, 8.86, 31.37]], "largest_force_eV_per_A": 0.012}, "notes_on_the_results": {"warnings": ["Alone, the slab of SiC has states deep in its gap, as a face that isn't fully reconstructed does. Its bare levels, the dipole and the work may therefore be far from a real surface's, and so may the line-up where the crystals hardly bond.", "The joined cell has next to no gap in r²SCAN, so the offsets depend on how the states there are filled.", "The joined cell has rearranged, moving an atom of S in Cu₃AsS₄ by 1.7 Å, and another search could end elsewhere.", "The crystals have begun to react or mix, and the values include that. These atoms have lost at least half of their shortest bonds to their own crystal, and are bonded to the other: 1 As of Cu₃AsS₄ (from S to C)."]}, "run_times": ["structure search with the learned potential PET-MAD and D3 (192 atoms): 638 s on 16 vCPUs (AMD EPYC).", "r²SCAN+rVV10 potentials and edges of a bulk crystal in our DFT code, 2 runs (8 to 16 atoms): 9 s each on 16 vCPUs (AMD EPYC).", "HSE06 band edges of a bulk crystal in our DFT code, 2 runs (8 to 16 atoms): 6 to 26 s each on 16 vCPUs (AMD EPYC, Intel Xeon).", "r²SCAN+rVV10 relaxation of a slab in our DFT code, 3 runs (80 to 192 atoms): 100 to 563 s each on 16 vCPUs (AMD EPYC, Intel Xeon).", "r²SCAN+rVV10 single point of a slab in our DFT code, 3 runs (80 to 192 atoms): 23 to 464 s each on 16 vCPUs (AMD EPYC, Intel Xeon)."]}